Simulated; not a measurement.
{"series": "Adsorption of single atoms on bare β-Si₃N₄(0001)", "what_changes": "the element", "about": "These values are gathered from the members' own records, and the series may have further members that aren't given here. A pair of members is compared in the methods that have both. The methods disagree on it if two put it in opposite orders, each by more than any stated margin, and it's otherwise too close to tell if one is within that margin. Signs are counted likewise. A percentage is null where the mean size is within the margin. Agreement between methods doesn't show that they're right.", "quantities": [{"quantity": "adsorption energy, in eV", "methods_and_checks": ["Plane-wave PAW DFT, with one adsorbate in a periodic slab's cell. A learned potential proposed the poses, r²SCAN+rVV10 relaxed the best, and the other functionals took its lowest structure, which they relaxed again on metals and left as it was elsewhere, so another form may be lower in them. Each value is for the lowest structure found in which the adsorbate stays whole, counted from the clean slab and the free adsorbate, and is negative for binding. A member that reacted in every start, or in effect in its lowest structure, is missing. Reactions weren't searched for and no barrier was calculated, so a member with no remark on a lower product may be only metastable too. Members can also differ in their cell, as each one's coverage shows, and unlike surfaces in their slab's thickness and in how fully they're ended."], "members": [{"member": "H", "note": "0.7 per nm²; H bonded to the surface's N at 1.01 Å; counted from a metastable form of the clean slab; its class is unchecked against measurements", "r²SCAN+rVV10": -3.4, "rev-vdW-DF2": -3.33, "RPBE-D3": -3.15, "HSE06-D3": -3.34, "ωB97M-V": -3.23}, {"member": "N", "note": "0.7 per nm²; N bonded to the surface's N at 1.27 Å; counted from a metastable form of the clean slab; its class is unchecked against measurements", "r²SCAN+rVV10": -3.55, "rev-vdW-DF2": -4.08, "RPBE-D3": -3.81, "HSE06-D3": -3.52, "ωB97M-V": -3.21}, {"member": "O", "note": "0.7 per nm²; O bonded to the surface's Si at 1.66 Å, with 2 Si–N bonds of the slab opened; counted from a metastable form of the clean slab; its class is unchecked against measurements", "r²SCAN+rVV10": -4.42, "rev-vdW-DF2": -4.71, "RPBE-D3": -4.16, "HSE06-D3": -4.35, "ωB97M-V": -4.39}, {"member": "Cl", "note": "0.7 per nm²; Cl bonded to the surface's Si at 2.02 Å; counted from a metastable form of the clean slab; its class is unchecked against measurements", "r²SCAN+rVV10": -3.31, "rev-vdW-DF2": -3.21, "RPBE-D3": -3.1, "HSE06-D3": -3.15, "ωB97M-V": -2.92}], "agreement": {"margin": 0.05, "all methods": {"on_each_member's_sign": {"agree": 4, "disagree": 0}, "on_each_pair's_order": {"agree": 4, "disagree": 0, "too_close_to_tell": 2}}, "rev-vdW-DF2 against r²SCAN+rVV10": {"on_each_member's_sign": {"agree": 4, "disagree": 0}, "on_each_pair's_order": {"agree": 6, "disagree": 0}, "mean_difference": -0.163, "mean_absolute_difference_as_percent_of_the_mean_size": 6.7, "mean_absolute_difference_in_changes_between_members_as_percent_of_their_mean_size": 64.7}, "RPBE-D3 against r²SCAN+rVV10": {"on_each_member's_sign": {"agree": 4, "disagree": 0}, "on_each_pair's_order": {"agree": 5, "disagree": 0, "too_close_to_tell": 1}, "mean_difference": 0.115, "mean_absolute_difference_as_percent_of_the_mean_size": 6.7, "mean_absolute_difference_in_changes_between_members_as_percent_of_their_mean_size": 46.0}, "HSE06-D3 against r²SCAN+rVV10": {"on_each_member's_sign": {"agree": 4, "disagree": 0}, "on_each_pair's_order": {"agree": 6, "disagree": 0}, "mean_difference": 0.08, "mean_absolute_difference_as_percent_of_the_mean_size": 2.2, "mean_absolute_difference_in_changes_between_members_as_percent_of_their_mean_size": 11.5}, "ωB97M-V against r²SCAN+rVV10": {"on_each_member's_sign": {"agree": 4, "disagree": 0}, "on_each_pair's_order": {"agree": 5, "disagree": 0, "too_close_to_tell": 1}, "mean_difference": 0.233, "mean_absolute_difference_as_percent_of_the_mean_size": 6.3, "mean_absolute_difference_in_changes_between_members_as_percent_of_their_mean_size": 35.9}}}]}